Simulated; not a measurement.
{"formula": "Sr3Ni", "space_group": "Pnma", "property": "orbital make-up of the electronic states", "method": {"name": "r²SCAN, with Löwdin's projections of the states", "program": "our DFT code", "known_error": "In our tests on 61 crystals, our DFT code and VASP agreed within 0.05 eV on a centre and 1 point on a share nine times in ten, but another choice of orbitals often changes a share by 10 to 60% of itself, and typically moves a centre by 0.1 eV, or by 0.3 for an early metal's d and 0.7 for a metal's p."}, "notes": ["Our DFT code projects the states on free atoms' orbitals, made orthogonal by Löwdin's method, and our own script averages over energy, so counts and shares are approximate.", "A shell's centre is the mean energy of the middle 80% of its filled states, over all its element's atoms, and its marks are the means around their 10% and 90% points. Its count includes its share of the bonds, so a formally empty shell has one too.", "Energies are from the Fermi level, and states are counted down to −12 eV. A shell may have gaps between its marks, so its centre is a mean and needn't be a level. Weight in a distant band can pull a mark far out, and the centre too.", "Densities of states are of both spins, and are converged to about 5%, except beside narrow peaks and in dips. Those at the Fermi level are averaged over about 0.1 eV, so beside a steep edge they take in its tail.", "The rest of the states lies in shells that aren't named, such as most elements' outer s, or in no orbital, as between the atoms. Most metals' empty p shells aren't projected on, so their neighbours' counts and shares take in part of that weight.", "The empty d shell of Sr is projected on for the shares, and not for the counts.", "The d shell of Sr is wide enough to take in part of the neighbours' states, so its weight at the Fermi level can be too high."], "values": {"filled_shells": {"Ni 3d": {"electrons_per_atom": 9.2, "centre_eV": -1.15, "lower_mark_eV": -1.4, "upper_mark_eV": -0.9}}, "states_at_the_fermi_level_per_eV_per_atom": 0.62, "mean_states_per_eV_per_atom_in_ranges_from_the_fermi_level": {"−1.5 to 0 eV": 2.1, "−0.3 to 0 eV": 0.71, "0 to 0.3 eV": 0.76, "0 to 1.5 eV": 1.15}, "shares_at_the_fermi_level_percent": {"Sr 4d": 65, "Ni 3d": 11, "the rest": 24}, "states_at_the_fermi_level_per_eV_per_atom_of_its_element": {"Sr 4d": 0.53, "Ni 3d": 0.27}}, "structure": {"cell": {"a": 7.985, "b": 10.729, "c": 7.138}, "sites": [["Sr", "4c", 0.0536, 0.25, 0.1626], ["Sr", "8d", 0.1663, 0.0756, 0.6749], ["Ni", "4c", 0.3797, 0.25, 0.9543]], "relaxed_in": "r²SCAN", "starting_structure": "a guess, made by putting other elements into another crystal's structure, and relaxing or resizing it with learned potentials"}, "ground_state": {"method": "r²SCAN", "program": "our DFT code", "energy_above_hull_meV_per_atom": 107, "magnetic_order": "none"}, "notes_on_the_results": {"notes": ["Within 1.5 eV of the Fermi level the density of states, per eV and atom and averaged over about 0.1 eV, is highest (6.95) at −1.15 eV. It stays above half of that from −1.33 to −0.98 eV. Within 1.5 eV of the Fermi level it is lowest (0.46) at −0.45 eV."]}, "run_times": {"this_property": ["Our DFT code, r²SCAN single point with density of states, 2 runs (16 atoms, 100 k-points, 486-point k-mesh for the density of states): 33 to 57 s each on 16 vCPUs.", "Of these, the runs added for the analysis of the shells (methods run: r²SCAN) used 8.8 vCPU-minutes.", "Of these, the runs added for the analysis of the Fermi level (methods run: r²SCAN) used 15 vCPU-minutes.", "A calculation may also rest on runs that weren't added for it."]}}